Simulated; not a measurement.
{"material": "Pm-3m Sr₃BiN(110) on F-43m CdSe(110)", "family": "junctions of semiconductors and insulators", "design": {"substrate": "CdSe F-43m", "film": "Sr3BiN", "fit": 1}, "method": "One abrupt interface between two stoichiometric slabs in vacuum, at 0 K, with the film strained to the substrate. Indices are on the axes of each space group's standard setting. Each crystal was relaxed beforehand in r²SCAN+rVV10 in VASP. The learned potential PET-MAD ranked its faces and endings, and with D3 chose the arrangement, and but for magnetic metals and some other magnets set the film's thinning and inner displacements and each slab's far face, which DFT holds as they are. r²SCAN+rVV10 in our DFT code (PAW, 480 eV, dipole correction) relaxed up to 6 Å on each side of the interface, and the same atoms of each slab alone, for up to three pairs of endings. The values are those of the pair with the highest work of separation less the cost of its two cuts, which is the potential's less what the bare slabs gain in DFT. Band edges are those of the unstrained bulk crystals in HSE06, plus any spin–orbit shift, lined up by the atoms' potentials in each slab's middle, and followed to the interface along any field there. The spin–orbit shifts of Sr₃BiN are HSE06's own, on that build. They're how far the whole zone's edges move, against the mean potential, when the coupling is turned on. The spin–orbit shifts of CdSe are from r²SCAN in VASP.", "check_against_measurements": {"summary": "The valence offsets were compared with published measurements on 103 pairs, whatever face was measured, and the conduction offsets on 40, many of them derived from measured gaps. They were 0.91 and 0.93 eV off (root mean square). Half of the valence offsets were within 0.38 eV, but 19 missed by over 1 eV, and the worst by 3.9 eV. Sorted afterwards, those with a face that is said to be made neutral by a partly filled plane, or with a warning of a field, did no better than predicting no change, and those with a gap of over 6 eV were about 1.2 eV off. The work and the dipole are unchecked. About a fifth of the library was added after this comparison: most of its magnets, ordered alloys and semimetals, every crystal of over 24 atoms, and those with Pr, Nd or a noble gas.", "properties": {"valence offset": {"bar": "missed, with a mean error in a change of 0.92 eV, against a bar of 0.35 and 1.76 for predicting no change", "least_change_taken_as_resolved": "0.95 eV"}, "conduction offset": {"bar": "missed, with a mean error in a change of 0.70 eV, against a bar of 0.35 and 1.42 for predicting no change", "least_change_taken_as_resolved": "0.95 eV"}}}, "known_limit": "Our DFT code often warns that a k-mesh, which is shifted off Γ, lacks the crystal's symmetry. For 107 bulk crystals with that warning, the HSE06 gaps were within 0.1 eV of VASP's. Its effect on the slabs is untested.", "warnings": ["Nothing tests how far the two crystals would react in time, or whether this interface could be grown. Other faces, endings or oxygen contents can give very different values."], "caution": "Some of these results are doubtful; see the notes after them.", "substrate": {"formula": "CdSe", "space_group": "F-43m", "lattice_lengths_A": [6.111, 6.111, 6.111], "face": "(110)", "cells_in_the_ending": 1, "outer_planes_before_relaxing": "CdSe, CdSe at 2.2 Å", "on_the_relaxed_bare_face": "each element's outermost atom lies at a depth of 0.0 Å for Se and 0.7 Å for Cd", "hse06_gap_eV": 1.39, "r2scan_rvv10_gap_without_spin_orbit_coupling_eV": 1.01, "spin_orbit_coupling_included": true, "bare_ionisation_energy_eV": 6.18, "bare_electron_affinity_eV": 4.79}, "film": {"formula": "Sr3BiN", "space_group": "Pm-3m", "lattice_lengths_A": [5.209, 5.209, 5.209], "face": "(110)", "cells_in_the_ending": 1, "outer_planes_before_relaxing": "Sr, SrBiN at 1.8 Å (the cut goes through a plane of Sr₂, and leaves it partly filled, with Sr)", "on_the_relaxed_bare_face": "each element's outermost atom lies at a depth of 0.0 Å for Sr, 1.4 Å for N and 1.5 Å for Bi", "note": "The lattice lengths are the unstrained crystal's, and the bare levels the strained film's.", "hse06_gap_eV": 0.58, "r2scan_rvv10_gap_without_spin_orbit_coupling_eV": 0.55, "spin_orbit_coupling_included": true, "bare_ionisation_energy_eV": 1.87, "bare_electron_affinity_eV": 1.3}, "fit": "2 cells of Sr₃BiN(110) on 3 of CdSe(110), with [1-10] along [1-1-2], in 79.2 Å² and 126 atoms; the film is strained by +1.6% and +1.6% in the plane and −0.6% along its normal", "values": {"valence_offset_eV": null, "conduction_offset_eV": null, "work_of_separation_J_per_m2": 1.21, "shortest_distance_across_A": 2.11, "interface_dipole_eV": null, "alignment": null}, "standard_errors": {"valence_offset_eV": null, "conduction_offset_eV": null, "interface_dipole_eV": null}, "definitions": {"valence_offset_eV": "The film's valence edge less the substrate's.", "conduction_offset_eV": "The film's conduction edge less the substrate's.", "work_of_separation_J_per_m2": "The energy to part the interface into two relaxed slabs, with the film still strained.", "shortest_distance_across_A": "The shortest distance between an atom of the substrate and one of the film.", "interface_dipole_eV": "How far joining raises the film's levels against the substrate's, from where a common vacuum level puts them.", "standard_errors": "Rough allowances for tied endings, a field in a slab, charge in r²SCAN's bands or a semimetal's gap on the k-mesh. They aren't statistical, and leave out the method's own error."}, "search": ["the learned potential PET-MAD, with D3's dispersion, relaxed 32 placings, and has a work of separation of 1.24 J/m² for this one", "CdSe ends, before relaxing and in one cell of its face, in CdSe, CdSe at 2.2 Å", "Sr₃BiN ends, before relaxing and in one cell of its face, in Sr, SrBiN at 1.8 Å (the cut goes through a plane of Sr₂, and leaves it partly filled, with Sr)"], "other_endings": [], "bonding": "shortest distance across 2.11 Å (N–Cd, the film's atom first); contacts within 1.17 times their covalent radii and 0.7 Å of both atoms' shortest: N–Cd 2.5 per nm² at 2.11–2.22 Å, Bi–Cd 1.3 per nm² at 2.88 Å, Sr–Se 11.4 per nm² at 3.06–3.49 Å, Sr–Cd 3.8 per nm² at 3.37–3.61 Å", "structure": {"cell_A": [[4.321, 6.111, 0.0], [-8.642, 6.111, 0.0], [0.0, 0.0, 57.6]], "symbols": "Cd Se Cd Se Cd Se Cd Se Cd Se Cd Se Cd Se Cd Se Cd Se Cd Se Cd Se Cd Se Cd Se Cd Se Cd Se Cd Se Cd Se Cd Se Cd Se Cd Se Cd Se Cd Se Cd Se Cd Se Cd Se Cd Se Cd Se Cd Se Cd Se Cd Se Cd Se Cd Se Cd Se Sr Sr Bi N Sr Sr Sr Bi N Sr Sr Sr Bi N Sr Sr Sr Bi N Sr Sr Sr Bi N Sr Sr Sr Bi N Sr Sr Sr Bi N Sr Sr Sr Bi N Sr Sr Sr Bi N Sr Sr Sr Bi N Sr Sr Sr Bi N Sr Sr Sr Bi N Sr", "substrate_atoms": 66, "positions_from_the_learned_potential_A": [[-4.32, 6.59, 7.38], [-2.15, 7.8, 6.65], [-2.16, 9.18, 8.87], [-4.32, 10.71, 9.04], [-4.32, 6.15, 11.2], [-2.16, 7.68, 11.11], [-2.16, 9.17, 13.3], [-4.32, 10.69, 13.3], [-4.32, 6.11, 15.46], [-2.16, 7.64, 15.46], [-2.16, 9.17, 17.63], [-4.32, 10.69, 17.63], [-4.32, 6.11, 19.79], [-2.16, 7.64, 19.79], [-2.16, 9.17, 21.95], [-4.32, 10.69, 21.95], [-4.25, 6.03, 24.19], [-2.2, 7.71, 24.16], [-2.23, 9.37, 26.2], [-4.45, 10.83, 26.35], [-4.86, 6.33, 28.74], [-2.59, 8.18, 28.51], [0.0, 0.48, 7.38], [-6.48, 7.8, 6.65], [2.17, 3.07, 8.87], [0.0, 4.6, 9.04], [0.01, 0.04, 11.2], [-6.48, 7.68, 11.11], [2.16, 3.06, 13.3], [-0.0, 4.58, 13.3], [0.0, 0.0, 15.46], [-6.48, 7.64, 15.46], [2.16, 3.06, 17.63], [-0.0, 4.58, 17.63], [-0.0, 0.0, 19.79], [-6.48, 7.64, 19.79], [2.16, 3.06, 21.95], [-0.0, 4.58, 21.95], [4.28, 6.07, 24.11], [-6.47, 7.49, 23.96], [2.14, 3.22, 25.77], [-0.1, 4.58, 26.33], [0.38, 1.06, 29.95], [-6.88, 7.61, 27.84], [0.0, 6.59, 7.38], [-2.15, 1.69, 6.65], [-2.16, 3.07, 8.87], [-4.32, 4.6, 9.04], [0.01, 6.15, 11.2], [-2.16, 1.57, 11.11], [-2.16, 3.06, 13.3], [-4.32, 4.58, 13.3], [0.0, 6.11, 15.46], [2.16, 7.64, 15.46], [-2.16, 3.06, 17.63], [-4.32, 4.58, 17.63], [0.0, 6.11, 19.79], [-2.16, 1.53, 19.79], [-2.16, 3.06, 21.95], [-4.32, 4.58, 21.95], [-0.16, 6.05, 24.12], [2.06, 7.52, 23.99], [-2.09, 2.83, 26.1], [-4.21, 4.64, 26.59], [-0.11, 8.33, 29.39], [2.06, 7.48, 28.34], [-7.84, 6.73, 50.95], [-4.38, 7.03, 49.55], [-2.25, 10.04, 49.45], [-6.77, 8.24, 49.53], [-5.48, 10.06, 47.95], [-7.66, 6.98, 47.54], [-2.33, 9.93, 45.9], [-4.49, 6.88, 45.9], [-4.49, 11.46, 45.9], [-7.73, 6.88, 44.07], [-5.57, 9.93, 44.07], [-4.49, 6.88, 42.24], [-2.33, 9.93, 42.24], [-6.65, 8.4, 42.24], [-5.57, 9.93, 40.41], [-7.73, 6.88, 40.41], [-2.33, 9.93, 38.57], [-4.49, 6.88, 38.57], [-4.49, 11.46, 38.57], [-7.73, 6.88, 36.74], [-5.57, 9.93, 36.74], [-4.51, 6.84, 34.97], [-2.38, 9.91, 34.95], [-6.64, 8.38, 34.94], [-5.55, 9.87, 33.03], [-7.74, 6.87, 33.16], [-2.27, 9.97, 31.19], [-4.56, 6.76, 31.57], [-4.55, 11.5, 31.16], [-5.54, 10.15, 29.16], [-3.51, 3.67, 50.95], [-0.06, 3.97, 49.55], [2.07, 6.99, 49.45], [-2.45, 5.18, 49.53], [-1.16, 7.0, 47.95], [-3.34, 3.93, 47.54], [1.99, 6.88, 45.9], [-0.17, 3.82, 45.9], [-0.17, 8.4, 45.9], [-3.41, 3.82, 44.07], [-1.25, 6.88, 44.07], [-0.17, 3.82, 42.24], [1.99, 6.88, 42.24], [-2.33, 5.35, 42.24], [-1.25, 6.88, 40.41], [-3.41, 3.82, 40.41], [1.99, 6.88, 38.57], [-0.17, 3.82, 38.57], [-0.17, 8.4, 38.57], [-3.41, 3.82, 36.74], [-1.25, 6.88, 36.74], [-0.14, 3.84, 34.95], [1.99, 6.85, 34.97], [-2.31, 5.36, 34.99], [-1.33, 6.88, 33.05], [-3.34, 3.87, 33.04], [1.88, 6.88, 31.41], [-0.02, 3.77, 31.45], [-0.18, 8.47, 31.55], [-1.79, 4.96, 28.78]], "relaxed_positions_A": [[-4.32, 6.59, 7.38], [-2.15, 7.8, 6.65], [-2.16, 9.18, 8.87], [-4.32, 10.71, 9.04], [-4.32, 6.15, 11.2], [-2.16, 7.68, 11.11], [-2.16, 9.17, 13.3], [-4.32, 10.69, 13.3], [-4.32, 6.11, 15.46], [-2.16, 7.64, 15.46], [-2.16, 9.17, 17.63], [-4.32, 10.69, 17.63], [-4.32, 6.11, 19.79], [-2.16, 7.64, 19.79], [-2.16, 9.17, 21.95], [-4.32, 10.69, 21.95], [-4.26, 6.02, 24.23], [-2.2, 7.7, 24.14], [-2.23, 9.38, 26.18], [-4.46, 10.8, 26.34], [-4.75, 6.46, 28.67], [-2.53, 8.07, 28.42], [0.0, 0.48, 7.38], [-6.48, 7.8, 6.65], [2.17, 3.07, 8.87], [0.0, 4.6, 9.04], [0.01, 0.04, 11.2], [-6.48, 7.68, 11.11], [2.16, 3.06, 13.3], [0.0, 4.58, 13.3], [0.0, 0.0, 15.46], [-6.48, 7.64, 15.46], [2.16, 3.06, 17.63], [0.0, 4.58, 17.63], [0.0, 0.0, 19.79], [-6.48, 7.64, 19.79], [2.16, 3.06, 21.95], [0.0, 4.58, 21.95], [4.26, 6.08, 24.13], [-6.47, 7.48, 23.95], [2.11, 3.19, 25.78], [-0.1, 4.57, 26.35], [0.44, 1.0, 29.97], [-6.86, 7.62, 27.84], [0.0, 6.59, 7.38], [-2.15, 1.69, 6.65], [-2.16, 3.07, 8.87], [-4.32, 4.6, 9.04], [0.01, 6.15, 11.2], [-2.16, 1.57, 11.11], [-2.16, 3.06, 13.3], [-4.32, 4.58, 13.3], [0.0, 6.11, 15.46], [2.16, 7.64, 15.46], [-2.16, 3.06, 17.63], [-4.32, 4.58, 17.63], [0.0, 6.11, 19.79], [-2.16, 1.53, 19.79], [-2.16, 3.06, 21.95], [-4.32, 4.58, 21.95], [-0.16, 6.04, 24.17], [2.05, 7.52, 23.99], [-2.11, 2.82, 26.12], [-4.21, 4.62, 26.55], [-0.13, 8.14, 29.45], [2.15, 7.5, 28.39], [-7.8, 6.71, 50.97], [-4.35, 7.01, 49.57], [-2.22, 10.03, 49.47], [-6.74, 8.22, 49.55], [-5.45, 10.05, 47.97], [-7.62, 6.97, 47.56], [-2.3, 9.92, 45.92], [-4.46, 6.86, 45.92], [-4.46, 11.45, 45.92], [-7.7, 6.86, 44.09], [-5.54, 9.92, 44.09], [-4.46, 6.86, 42.26], [-2.3, 9.92, 42.26], [-6.62, 8.39, 42.26], [-5.54, 9.92, 40.43], [-7.7, 6.86, 40.43], [-2.3, 9.92, 38.6], [-4.46, 6.86, 38.6], [-4.46, 11.45, 38.6], [-7.7, 6.86, 36.77], [-5.54, 9.92, 36.77], [-4.45, 6.86, 35.02], [-2.34, 9.9, 34.93], [-6.6, 8.38, 34.93], [-5.54, 9.88, 33.05], [-7.66, 6.83, 33.18], [-2.31, 9.92, 31.1], [-4.55, 6.76, 31.53], [-4.55, 11.48, 31.17], [-5.73, 10.29, 29.16], [-3.48, 3.66, 50.97], [-0.03, 3.96, 49.57], [2.1, 6.97, 49.47], [-2.42, 5.17, 49.55], [-1.12, 6.99, 47.97], [-3.3, 3.91, 47.56], [2.02, 6.86, 45.92], [-0.14, 3.81, 45.92], [-0.14, 8.39, 45.92], [-3.38, 3.81, 44.09], [-1.22, 6.86, 44.09], [-0.14, 3.81, 42.26], [2.02, 6.86, 42.26], [-2.3, 5.33, 42.26], [-1.22, 6.86, 40.43], [-3.38, 3.81, 40.43], [2.02, 6.86, 38.6], [-0.14, 3.81, 38.6], [-0.14, 8.39, 38.6], [-3.38, 3.81, 36.77], [-1.22, 6.86, 36.77], [-0.14, 3.82, 34.96], [2.04, 6.86, 34.98], [-2.3, 5.34, 34.97], [-1.31, 6.84, 33.06], [-3.42, 3.89, 33.09], [1.96, 6.96, 31.5], [0.0, 3.79, 31.47], [-0.18, 8.43, 31.54], [-1.82, 4.81, 28.88]], "largest_force_eV_per_A": 0.05}, "notes_on_the_results": {"warnings": ["Sr₃BiN's bare levels, and so the dipole, are those of its partly filled plane, and may be far from a real surface's. So may the line-up, where the crystals hardly bond.", "The joined cell has rearranged, moving an atom of Cd in CdSe by 2.3 Å and an atom of Sr in Sr₃BiN by 2.2 Å, and another search could end elsewhere.", "The crystals have begun to react or mix, and the values include that. These atoms have lost at least half of their shortest bonds to their own crystal, and are bonded to the other: 1 Sr of Sr₃BiN (from N to Se).", "The comparison with measurements had no search of the whole zone, and took every spin–orbit shift from r²SCAN, so it doesn't test how the edges of Sr₃BiN are found here."], "why_null": "Values of valence_offset_eV, conduction_offset_eV, interface_dipole_eV and alignment that aren't known to be sound are left out."}, "run_times": ["structure search with the learned potential PET-MAD and D3 (126 atoms): 203 s on 16 vCPUs (AMD EPYC).", "r²SCAN+rVV10 potentials and edges of a bulk crystal in our DFT code, 2 runs (2 to 5 atoms): 5 to 6 s each on 16 vCPUs (AMD EPYC, Intel Xeon).", "HSE06 band edges of a bulk crystal in our DFT code, 2 runs (2 to 5 atoms): 6 to 11 s each on 16 vCPUs (AMD EPYC, Intel Xeon).", "r²SCAN+rVV10 relaxation of a slab in our DFT code, 3 runs (60 to 126 atoms): 51 to 536 s each on 16 vCPUs (AMD EPYC, Intel Xeon).", "r²SCAN+rVV10 single point of a slab in our DFT code, 3 runs (60 to 126 atoms): 63 to 396 s each on 16 vCPUs (Intel Xeon).", "HSE06 band edges of CdSe, at listed points and over the zone, in our DFT code (2 atoms): 10 s on 16 vCPUs (AMD EPYC).", "HSE06 band edges of Sr₃BiN, at listed points and over the zone, in our DFT code (5 atoms): 8 s on 16 vCPUs (AMD EPYC).", "HSE06 band edges of Sr₃BiN over the zone, without and with spin–orbit coupling, each started from r²SCAN, in our DFT code (5 atoms): 65 s on 16 vCPUs (Intel Xeon)."]}